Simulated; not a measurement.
{"material": "P6₃/mmc Zr(10-10) on C2/c GdNbO₄(010)", "family": "metals on semiconductors and insulators", "design": {"substrate": "GdNbO4", "film": "Zr", "fit": 1}, "method": "One abrupt interface between two stoichiometric slabs in vacuum, at 0 K, with the film strained to the substrate. Indices are on the axes of each space group's standard setting. Each crystal was relaxed beforehand in r²SCAN+rVV10 in VASP. The learned potential PET-MAD ranked its faces and endings, and with D3 chose the arrangement, and but for magnetic metals and some other magnets set the film's thinning and inner displacements and each slab's far face, which DFT holds as they are. r²SCAN+rVV10 in our DFT code (PAW, 480 eV, dipole correction) relaxed up to 6 Å on each side of the interface, and the same atoms of each slab alone, for up to three pairs of endings. The values are those of the pair with the highest work of separation less the cost of its two cuts, which is the potential's less what the bare slabs gain in DFT. Band edges are those of the unstrained bulk crystals in HSE06, plus any spin–orbit shift from r²SCAN in VASP, lined up by the atoms' potentials in each slab's middle, and followed to the interface along any field there.", "check_against_measurements": {"summary": "The barriers were compared with published measurements on 249 pairs, whatever face was measured and with a pair's two barriers related by its measured gap, and were 0.45 eV off for electrons and 0.53 for holes (root mean square), with the largest misses on wide gaps. Their differences between two substrates under one metal beat predicting none, though for electrons only narrowly without the gaps of over 5 eV, but those between two metals on one substrate didn't: they were 0.44 eV off against 0.38, though 70% of those measured at 0.2 eV or more had the right sign. The works were compared with those of 62 pairs, mostly from liquid drops on ceramics or glass and then raised by 28% (the median by which the solid metals' calculated surface energies exceed their liquids' measured surface tensions), and were 0.76 J/m² too high on average, most of all on nitrides, SiC and diamond, and their differences were worse than predicting none (1.04 against 0.54 J/m²). The dipole is unchecked. Where two metals' barriers were calculated to differ by 0.65 eV or more, the measured difference was typically a third of that, so a ranking of metals is the calculation's, and may not hold in real contacts. The 25 electron barriers that were calculated at 0.6 eV or less, with 1.5 eV or more for holes, were 0.5 eV too low on average. About a fifth of the library was added after this comparison: most of its magnets, ordered alloys and semimetals, every crystal of over 24 atoms, and those with Pr, Nd or a noble gas. Eleven electron barriers with those metals, seven of them Cr's, were then 0.77 eV off, or 0.43 without Cr on BN, which was 2.2 eV too low. Three more were stopped unfinished.", "properties": {"electron barrier": {"bar": "missed, with an error in a change of substrate of 0.63 eV, against a bar of 0.40 and 1.31 for predicting no change", "least_change_taken_as_resolved": "0.65 eV"}, "hole barrier": {"bar": "missed, with an error in a change of substrate of 0.80 eV, against a bar of 0.40 and 1.71 for predicting no change", "least_change_taken_as_resolved": "0.8 eV"}}, "failed": {"a barrier's change between two metals on one substrate": "an error of 0.44 eV, against a bar of 0.40 and 0.38 for predicting no change", "work of separation": "an error in a change of 1.04 J/m², against a bar of 0.45 and 0.54 for predicting no change"}}, "known_limit": "Against measurements of liquid metals on crystals with a gap, this method's works of separation did worse than predicting no change. They are those of ideal, clean faces, and can be many times the measured ones, above all on diamond, SiC and nitrides. Where our DFT code holds a lanthanide's 4f shell in the core, it uses pslibrary's PAW files with an added f projector. That projector was set by agreement with VASP, so a repeat in VASP isn't wholly independent.", "warnings": ["The 4f electrons of Gd are held in the core, as for a trivalent atom, by pslibrary's PAW files with an added f projector that was set by agreement with VASP.", "Nothing tests how far the two crystals would react in time, or whether this interface could be grown. Other faces, endings or oxygen contents can give very different values."], "caution": "Some of these results are doubtful; see the notes after them.", "substrate": {"formula": "GdNbO4", "space_group": "C2/c", "lattice_lengths_A": [7.089, 11.015, 5.095], "face": "(010)", "cells_in_the_ending": 1, "outer_planes_before_relaxing": "O₂, GdNb at 1.0 Å, O₂ at 2.0 Å, O₂ at 2.7 Å", "on_the_relaxed_bare_face": "each element's outermost atom lies at a depth of 0.0 Å for O, 1.0 Å for Gd and 1.1 Å for Nb", "hse06_gap_eV": 5.19, "r2scan_rvv10_gap_without_spin_orbit_coupling_eV": 4.12, "spin_orbit_coupling_included": true, "bare_ionisation_energy_eV": 8.29, "bare_electron_affinity_eV": 3.11}, "film": {"formula": "Zr", "space_group": "P6_3/mmc", "lattice_lengths_A": [3.236, 3.236, 5.14], "face": "(10-10)", "cells_in_the_ending": 1, "outer_planes_before_relaxing": "Zr, Zr at 0.9 Å, Zr at 2.8 Å", "note": "The lattice lengths are the unstrained crystal's, and the bare levels the strained film's.", "bare_work_function_eV": 3.78}, "fit": "5 cells of Zr(10-10) on 3 of GdNbO₄(010), with [0001] along [001], in 81.2 Å² and 194 atoms; the film is strained by +2.5% and −4.9% in the plane and +1.0% along its normal", "values": {"electron_barrier_eV": 0.81, "hole_barrier_eV": 4.37, "work_of_separation_J_per_m2": 2.14, "shortest_distance_across_A": 2.1, "interface_dipole_eV": -0.14}, "standard_errors": {}, "definitions": {"electron_barrier_eV": "The substrate's conduction edge less the Fermi level.", "hole_barrier_eV": "The Fermi level less the substrate's valence edge.", "work_of_separation_J_per_m2": "The energy to part the interface into two relaxed slabs, with the film still strained.", "shortest_distance_across_A": "The shortest distance between an atom of the substrate and one of the film.", "interface_dipole_eV": "How far joining raises the film's levels against the substrate's, from where a common vacuum level puts them."}, "search": ["the learned potential PET-MAD, with D3's dispersion, relaxed 32 placings, and has a work of separation of 2.31 J/m² for this one", "GdNbO₄ ends, before relaxing and in one cell of its face, in O₂, GdNb at 1.0 Å, O₂ at 2.0 Å, O₂ at 2.7 Å", "Zr ends, before relaxing and in one cell of its face, in Zr, Zr at 0.9 Å, Zr at 2.8 Å", "the potential has no spin, and was given Y in place of Gd"], "other_endings": [], "bonding": "shortest distance across 2.10 Å (Zr–O, the film's atom first); contacts within 1.17 times their covalent radii and 0.7 Å of both atoms' shortest: Zr–O 22.2 per nm² at 2.10–2.59 Å, Zr–Nb 2.5 per nm² at 2.70–2.81 Å", "structure": {"cell_A": [[5.095, 0.0, 0.0], [1.193, 15.93, 0.0], [0.0, 0.0, 48.0]], "symbols": "O O Gd Nb O O O O Nb Gd O O O O Gd Nb O O O O Nb Gd O O O O Gd Nb O O O O Nb Gd O O O O Gd Nb O O O O Nb Gd O O O O Gd Nb O O O O Nb Gd O O O O Gd Nb O O O O Nb Gd O O O O Gd Nb O O O O Nb Gd O O O O Gd Nb O O O O Nb Gd O O O O Gd Nb O O O O Nb Gd O O O O Gd Nb O O O O Nb Gd O O O O Gd Nb O O O O Nb Gd O O O O Gd Nb O O O O Nb Gd O O Zr Zr Zr Zr Zr Zr Zr Zr Zr Zr Zr Zr Zr Zr Zr Zr Zr Zr Zr Zr Zr Zr Zr Zr Zr Zr Zr Zr Zr Zr Zr Zr Zr Zr Zr Zr Zr Zr Zr Zr Zr Zr Zr Zr Zr Zr Zr Zr Zr Zr", "substrate_atoms": 144, "positions_from_the_learned_potential_A": [[5.24, 4.22, 6.78], [2.8, 1.1, 6.77], [1.47, 2.66, 7.76], [3.82, 0.0, 7.82], [3.0, 4.04, 8.64], [5.05, 1.27, 8.64], [2.44, 1.32, 9.45], [0.51, 3.99, 9.45], [1.27, 0.0, 10.22], [4.02, 2.66, 10.47], [5.15, 0.85, 11.34], [2.89, 4.46, 11.34], [2.67, 1.81, 12.22], [0.28, 3.5, 12.22], [4.22, 5.31, 13.11], [1.47, 2.66, 13.36], [0.32, 1.36, 14.18], [2.62, 3.95, 14.18], [5.17, 3.95, 14.88], [2.87, 1.36, 14.88], [4.02, 2.66, 15.7], [1.27, 0.0, 15.95], [2.83, 3.5, 16.85], [5.21, 1.81, 16.85], [5.41, 4.47, 17.72], [2.63, 0.84, 17.72], [1.47, 2.66, 18.62], [3.82, 0.0, 18.86], [3.07, 4.01, 19.69], [4.97, 1.3, 19.69], [2.42, 1.3, 20.39], [0.52, 4.01, 20.39], [1.27, 0.0, 21.21], [4.02, 2.66, 21.46], [0.08, 0.84, 22.35], [2.87, 4.47, 22.35], [2.67, 1.84, 23.25], [0.27, 3.48, 23.24], [4.19, 5.32, 24.01], [1.47, 2.67, 24.37], [0.2, 1.44, 25.23], [2.75, 3.87, 25.24], [5.32, 3.98, 25.87], [2.74, 1.34, 25.89], [4.03, 2.67, 26.52], [2.48, 15.88, 26.8], [3.13, 4.18, 28.04], [4.92, 1.2, 28.0], [5.64, 9.53, 6.78], [3.2, 6.41, 6.77], [1.87, 7.97, 7.76], [4.22, 5.31, 7.82], [3.39, 9.35, 8.64], [5.45, 6.58, 8.64], [2.84, 6.63, 9.45], [0.9, 9.3, 9.45], [1.67, 5.31, 10.22], [4.42, 7.97, 10.47], [5.55, 6.16, 11.34], [3.29, 9.77, 11.34], [3.06, 7.12, 12.22], [0.68, 8.81, 12.22], [4.62, 10.62, 13.11], [1.87, 7.96, 13.36], [0.72, 6.67, 14.18], [3.02, 9.26, 14.18], [5.57, 9.26, 14.88], [3.27, 6.67, 14.88], [4.42, 7.96, 15.7], [1.67, 5.31, 15.95], [3.22, 8.81, 16.85], [5.61, 7.12, 16.85], [5.81, 9.78, 17.72], [3.03, 6.15, 17.72], [1.87, 7.96, 18.62], [4.22, 5.31, 18.86], [3.47, 9.32, 19.69], [5.37, 6.61, 19.69], [2.82, 6.61, 20.39], [0.92, 9.32, 20.39], [1.67, 5.31, 21.21], [4.42, 7.96, 21.46], [0.48, 6.15, 22.35], [3.26, 9.78, 22.35], [3.06, 7.17, 23.15], [0.66, 8.78, 23.19], [4.63, 10.56, 24.03], [1.86, 7.95, 24.34], [0.57, 6.72, 25.19], [3.13, 9.16, 25.26], [5.7, 9.26, 25.76], [3.08, 6.58, 25.62], [4.38, 7.88, 26.46], [1.66, 5.4, 26.79], [3.13, 7.57, 28.06], [5.64, 7.43, 28.02], [6.04, 14.84, 6.78], [3.6, 11.72, 6.77], [2.27, 13.28, 7.76], [4.62, 10.62, 7.82], [3.79, 14.66, 8.64], [5.84, 11.89, 8.64], [3.24, 11.94, 9.45], [1.3, 14.61, 9.45], [2.07, 10.62, 10.22], [4.82, 13.28, 10.47], [5.95, 11.47, 11.34], [3.68, 15.08, 11.34], [3.46, 12.43, 12.22], [1.07, 14.12, 12.22], [5.01, 15.93, 13.11], [2.27, 13.27, 13.36], [1.12, 11.98, 14.18], [3.42, 14.57, 14.18], [5.97, 14.57, 14.88], [3.66, 11.98, 14.88], [4.82, 13.27, 15.7], [2.07, 10.62, 15.95], [3.62, 14.12, 16.85], [6.01, 12.43, 16.85], [6.21, 15.09, 17.72], [3.42, 11.46, 17.72], [2.27, 13.27, 18.62], [4.62, 10.62, 18.86], [3.86, 14.63, 19.69], [5.77, 11.92, 19.69], [3.22, 11.92, 20.39], [1.32, 14.63, 20.39], [2.07, 10.62, 21.21], [4.82, 13.27, 21.46], [0.88, 11.46, 22.35], [3.66, 15.09, 22.35], [3.48, 12.42, 23.14], [6.11, 14.11, 23.26], [3.81, 0.02, 24.05], [2.31, 13.24, 24.26], [0.98, 12.06, 25.19], [3.39, 14.56, 25.12], [5.91, 14.74, 25.95], [3.48, 11.96, 25.69], [4.83, 13.21, 26.39], [2.04, 10.64, 26.76], [3.67, 13.97, 27.96], [0.82, 10.44, 28.61], [1.39, 1.2, 41.23], [5.02, 15.53, 40.27], [2.46, 15.54, 38.5], [4.89, 13.94, 37.52], [1.39, 1.21, 35.7], [5.01, 15.54, 34.71], [2.45, 15.49, 32.88], [4.82, 13.97, 31.77], [1.45, 0.98, 30.09], [5.0, 15.47, 28.91], [1.63, 4.39, 41.23], [4.06, 2.78, 40.27], [1.51, 2.8, 38.5], [3.93, 1.2, 37.52], [1.63, 4.39, 35.7], [4.06, 2.79, 34.71], [1.51, 2.77, 32.82], [3.96, 1.16, 31.95], [1.6, 4.29, 30.04], [4.08, 2.7, 29.25], [1.87, 7.57, 41.23], [4.3, 5.97, 40.27], [1.75, 5.98, 38.5], [4.17, 4.38, 37.52], [1.87, 7.58, 35.7], [4.29, 5.98, 34.71], [1.73, 5.96, 32.88], [4.18, 4.47, 31.9], [1.85, 7.34, 29.82], [4.29, 5.84, 28.9], [2.11, 10.76, 41.23], [4.54, 9.15, 40.27], [1.99, 9.17, 38.5], [4.41, 7.57, 37.52], [2.1, 10.76, 35.7], [4.53, 9.17, 34.71], [1.99, 9.11, 32.83], [4.42, 7.58, 31.86], [2.22, 10.69, 30.18], [4.46, 9.03, 29.1], [2.35, 13.94, 41.23], [4.78, 12.34, 40.27], [2.22, 12.35, 38.5], [4.65, 10.76, 37.52], [2.34, 13.95, 35.7], [4.77, 12.35, 34.71], [2.22, 12.37, 32.85], [4.68, 10.78, 32.01], [2.27, 13.85, 29.72], [4.78, 12.21, 29.02]], "relaxed_positions_A": [[5.24, 4.22, 6.78], [2.8, 1.1, 6.77], [1.47, 2.66, 7.76], [3.82, 0.0, 7.82], [3.0, 4.04, 8.64], [5.05, 1.27, 8.64], [2.44, 1.32, 9.45], [0.51, 3.99, 9.45], [1.27, 0.0, 10.22], [4.02, 2.66, 10.47], [5.15, 0.85, 11.34], [2.89, 4.46, 11.34], [2.67, 1.81, 12.22], [0.28, 3.5, 12.22], [4.22, 5.31, 13.11], [1.47, 2.66, 13.36], [0.32, 1.36, 14.18], [2.62, 3.95, 14.18], [5.17, 3.95, 14.88], [2.87, 1.36, 14.88], [4.02, 2.66, 15.7], [1.27, 0.0, 15.95], [2.83, 3.5, 16.85], [5.21, 1.81, 16.85], [5.41, 4.47, 17.72], [2.63, 0.84, 17.72], [1.47, 2.66, 18.62], [3.82, 0.0, 18.86], [3.07, 4.01, 19.69], [4.97, 1.3, 19.69], [2.42, 1.3, 20.39], [0.52, 4.01, 20.39], [1.27, 0.0, 21.21], [4.02, 2.66, 21.46], [0.08, 0.84, 22.35], [2.87, 4.47, 22.35], [2.65, 1.84, 23.26], [0.29, 3.49, 23.25], [4.17, 5.31, 24.1], [1.46, 2.68, 24.44], [0.25, 1.43, 25.26], [2.69, 3.9, 25.29], [5.27, 3.98, 25.91], [2.78, 1.36, 25.95], [4.01, 2.7, 26.69], [2.5, 15.87, 26.87], [3.12, 4.19, 28.12], [4.99, 1.23, 28.07], [5.64, 9.53, 6.78], [3.2, 6.41, 6.77], [1.87, 7.97, 7.76], [4.22, 5.31, 7.82], [3.39, 9.35, 8.64], [5.45, 6.58, 8.64], [2.84, 6.63, 9.45], [0.9, 9.3, 9.45], [1.67, 5.31, 10.22], [4.42, 7.97, 10.47], [5.55, 6.16, 11.34], [3.29, 9.77, 11.34], [3.06, 7.12, 12.22], [0.68, 8.81, 12.22], [4.62, 10.62, 13.11], [1.87, 7.96, 13.36], [0.72, 6.67, 14.18], [3.02, 9.26, 14.18], [5.57, 9.26, 14.88], [3.27, 6.67, 14.88], [4.42, 7.96, 15.7], [1.67, 5.31, 15.95], [3.22, 8.81, 16.85], [5.61, 7.12, 16.85], [5.81, 9.78, 17.72], [3.03, 6.15, 17.72], [1.87, 7.96, 18.62], [4.22, 5.31, 18.86], [3.47, 9.32, 19.69], [5.37, 6.61, 19.69], [2.82, 6.61, 20.39], [0.92, 9.32, 20.39], [1.67, 5.31, 21.21], [4.42, 7.96, 21.46], [0.48, 6.15, 22.35], [3.26, 9.78, 22.35], [3.04, 7.17, 23.17], [0.7, 8.78, 23.18], [4.64, 10.54, 24.09], [1.87, 7.95, 24.41], [0.55, 6.73, 25.2], [3.17, 9.15, 25.3], [5.75, 9.27, 25.77], [3.05, 6.62, 25.68], [4.41, 7.87, 26.56], [1.62, 5.4, 26.87], [3.21, 7.53, 28.16], [5.7, 7.44, 28.05], [6.04, 14.84, 6.78], [3.6, 11.72, 6.77], [2.27, 13.28, 7.76], [4.62, 10.62, 7.82], [3.79, 14.66, 8.64], [5.84, 11.89, 8.64], [3.24, 11.94, 9.45], [1.3, 14.61, 9.45], [2.07, 10.62, 10.22], [4.82, 13.28, 10.47], [5.95, 11.47, 11.34], [3.68, 15.08, 11.34], [3.46, 12.43, 12.22], [1.07, 14.12, 12.22], [5.01, 15.93, 13.11], [2.27, 13.27, 13.36], [1.12, 11.98, 14.18], [3.42, 14.57, 14.18], [5.97, 14.57, 14.88], [3.66, 11.98, 14.88], [4.82, 13.27, 15.7], [2.07, 10.62, 15.95], [3.62, 14.12, 16.85], [6.01, 12.43, 16.85], [6.21, 15.09, 17.72], [3.42, 11.46, 17.72], [2.27, 13.27, 18.62], [4.62, 10.62, 18.86], [3.86, 14.63, 19.69], [5.77, 11.92, 19.69], [3.22, 11.92, 20.39], [1.32, 14.63, 20.39], [2.07, 10.62, 21.21], [4.82, 13.27, 21.46], [0.88, 11.46, 22.35], [3.66, 15.09, 22.35], [3.45, 12.39, 23.12], [6.11, 14.11, 23.26], [3.81, 0.06, 24.14], [2.3, 13.24, 24.27], [0.98, 12.08, 25.23], [3.32, 14.59, 25.1], [5.82, 14.81, 26.02], [3.47, 11.99, 25.69], [4.83, 13.2, 26.42], [2.06, 10.63, 26.86], [3.79, 14.02, 28.01], [0.88, 10.48, 28.75], [1.45, 1.09, 41.31], [5.07, 15.42, 40.36], [2.52, 15.43, 38.59], [4.94, 13.83, 37.61], [1.44, 1.1, 35.78], [5.07, 15.43, 34.8], [2.51, 15.42, 32.98], [4.88, 13.83, 31.87], [1.46, 1.02, 30.12], [5.08, 15.5, 29.0], [1.69, 4.28, 41.31], [4.12, 2.67, 40.36], [1.56, 2.69, 38.59], [3.99, 1.09, 37.61], [1.68, 4.28, 35.78], [4.11, 2.68, 34.8], [1.57, 2.68, 32.91], [3.99, 1.03, 32.03], [1.69, 4.29, 30.08], [4.1, 2.69, 29.39], [1.93, 7.46, 41.31], [4.36, 5.86, 40.36], [1.8, 5.87, 38.59], [4.23, 4.28, 37.61], [1.92, 7.47, 35.78], [4.35, 5.87, 34.8], [1.78, 5.88, 32.98], [4.24, 4.32, 32.02], [1.88, 7.38, 29.85], [4.35, 5.81, 29.05], [2.17, 10.65, 41.31], [4.6, 9.04, 40.36], [2.04, 9.06, 38.59], [4.47, 7.46, 37.61], [2.16, 10.65, 35.78], [4.59, 9.06, 34.8], [2.04, 9.03, 32.93], [4.45, 7.44, 31.95], [2.31, 10.75, 30.27], [4.52, 9.04, 29.23], [2.41, 13.83, 41.31], [4.83, 12.23, 40.36], [2.28, 12.24, 38.59], [4.71, 10.65, 37.61], [2.4, 13.84, 35.78], [4.83, 12.24, 34.8], [2.27, 12.28, 33.0], [4.69, 10.67, 32.13], [2.37, 13.9, 29.8], [4.88, 12.26, 29.07]], "largest_force_eV_per_A": 0.075}, "notes_on_the_results": {"warnings": ["The joined cell has rearranged, moving an atom of O in GdNbO₄ by 2.2 Å, and another search could end elsewhere.", "The crystals have begun to react or mix, and the values include that. These atoms have lost at least half of their shortest bonds to their own crystal, and are bonded to the other: 1 O of GdNbO₄ (from Nb to Zr)."]}, "run_times": ["structure search with the learned potential PET-MAD and D3 (194 atoms): 447 s on 16 vCPUs (AMD EPYC).", "r²SCAN+rVV10 potentials and edges of a bulk crystal in our DFT code (12 atoms): 18 s on 16 vCPUs (AMD EPYC).", "HSE06 band edges of a bulk crystal in our DFT code (12 atoms): 48 s on 16 vCPUs (AMD EPYC).", "r²SCAN+rVV10 relaxation of a slab in our DFT code, 3 runs (144 to 194 atoms): 975 to 13,761 s each on 16 vCPUs (AMD EPYC, Intel Xeon).", "r²SCAN+rVV10 single point of a slab in our DFT code, 2 runs (144 to 194 atoms): 584 to 3,791 s each on 16 vCPUs (AMD EPYC, Intel Xeon).", "r²SCAN+rVV10 relaxation of a slab in our DFT code (50 atoms): 31 s on 16 vCPUs (AMD EPYC).", "r²SCAN+rVV10 single point of a slab in our DFT code (50 atoms): 21 s on 16 vCPUs (Intel Xeon)."]}